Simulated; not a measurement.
{"formula": "Mn5Ge3B", "space_group": "P6_3/mcm", "property": "magnetic ordering temperature, exchange couplings and magnons", "method": {"name": "r²SCAN linear response, with a classical Monte Carlo", "program": "The DFT code and UppASD 6.0.2"}, "notes": ["The spins are turned slightly, with all the electrons free to relax, and the energy is mapped on E = −Σ J e·e over pairs of unit vectors, so a positive J favours parallel spins.", "The Curie–Weiss temperature is much rougher than an ordering temperature, and can have the wrong sign where couplings compete.", "A coupling's neighbours are the number of such pairs that an atom of its first site has, on average.", "An element's sites are numbered as they come in the structure.", "The remaining notes are on the crystal's structure and ground state.", "r²SCAN can give a metal moments that are too large, or that the real one lacks, and can choose the wrong order."], "caution": "Some of these results are doubtful; see the notes after them.", "values": {"curie_temperature_K": 905, "mean_field_temperature_K": 1660, "curie_weiss_temperature_K": 1610, "model_keeps_the_order": true, "magnon_bandwidth_meV": 636, "mean_spins_with_what_they_induce_μB": {"Mn1": 2.45, "Mn2": 2.77}, "chief_couplings": [{"pair": "Mn1–Mn1", "distance_Å": 2.48, "neighbours": 2, "J_meV": 36.2}, {"pair": "Mn1–Mn1", "distance_Å": 4.16, "neighbours": 3, "J_meV": -36.0}, {"pair": "Mn2–Mn2", "distance_Å": 2.97, "neighbours": 2, "J_meV": 71.2}, {"pair": "Mn2–Mn2", "distance_Å": 3.02, "neighbours": 4, "J_meV": 74.1}, {"pair": "Mn2–Mn2", "distance_Å": 4.24, "neighbours": 2, "J_meV": -25.6}, {"pair": "Mn1–Mn2", "distance_Å": 3.07, "neighbours": 6, "J_meV": 56.5}, {"pair": "Mn1–Mn2", "distance_Å": 4.67, "neighbours": 6, "J_meV": -15.9}, {"pair": "Mn1–Mn2", "distance_Å": 4.67, "neighbours": 6, "J_meV": -0.9}]}, "structure": {"cell": {"a": 7.203, "c": 4.967}, "sites": [["Mn", "4d", "1/3", "2/3", 0], ["Mn", "6g", 0.2382, 0, 0.25], ["Ge", "6g", 0.5979, 0, 0.25], ["B", "2b", 0, 0, 0]], "relaxed_in": "r²SCAN", "starting_structure": "a guess, made by putting other elements into another crystal's structure, and relaxing or resizing it with learned potentials"}, "ground_state": {"method": "r²SCAN", "program": "dft", "energy_above_hull_meV_per_atom": 60, "magnetic_order": "ferromagnetic"}, "notes_on_the_results": {"notes": ["In this calculation it is a metal. The moments on Ge (0.14 μB) and B (0.18 μB) count as induced, and not as spins. Induced moments are by Hirshfeld's partitioning.", "All of one atom's couplings add up to: Mn1 +268, Mn2 +494 meV. The model fades them out between 12 and 24 Å, and each sum is of the faded ones, though the chief couplings are given whole.", "In the model this order is stable against every small turn, so no spiral, canting or other order lies lower.", "Couplings that oppose this order cancel 48% of those that favour it. The Monte Carlo's figure is sensitive to errors in that share.", "The magnons are from linear spin-wave theory without anisotropy, and the stiffness D of ħω = Dq² is 157 meV Å², the geometric mean of three principal values that run from 110 to 320. That is an exchange stiffness A of 7.5 pJ/m. But the long waves depend too much on distant couplings for that to be given as a value. The higher magnons would be broadened by the electrons' spin flips.", "The response is on a k-mesh of 490 points, with a smearing of 0.1 eV.", "A metal's distant couplings converge slowly. In our test on 142 metals of up to 16 atoms, by the force theorem, a k-mesh 1.5 times as fine, with the couplings faded out by 36 Å, changed the mean-field temperature by a median 1%. It changed those stiffnesses and magnon speeds that we would give as values by a median 3%, and one in ten by over 14%, and it reversed the order's stability against small turns in 9 of the metals."]}, "run_times": {"this_property": ["r²SCAN single point (18 atoms, 96 k-points, spin-polarised, light settings): 20 s on 4 vCPUs (AMD EPYC).", "r²SCAN single point with exchange couplings (18 atoms, 490 k-points, spin-polarised): 8.4 min on 16 vCPUs (Intel Xeon).", "UppASD, classical Heisenberg Monte Carlo temperature scan with the model's ground state and spin waves (10 spins and 12,984 couplings per cell, supercells of some thousands of spins): 9.0 min on 4 vCPUs (AMD EPYC).", "Together these used 2.9 vCPU-hours."]}}